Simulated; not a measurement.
{"title": "Al (adatom) + Ga (top layer) → Al (top layer) + Ga (adatom), on GaSb(110)", "sort": "incorporation of an adatom", "process": "epitaxy on GaSb from the vapour, or its doping, pretreatment or contamination", "equation": "Al (adatom) + Ga (top layer) → Al (top layer) + Ga (adatom)", "surface": "GaSb(110): unreconstructed, and the face of cleavage rather than the usual one of growth. It is clean.", "series": [{"series": "incorporation of an adatom, as the crystal changes (dopant: Al; its sublattice: cation sites; face: (110); cover: none)", "what_changes": "the crystal", "here": "GaSb"}, {"series": "incorporation of an adatom, as the dopant changes (its sublattice: cation sites; crystal: GaSb; face: (110); cover: none)", "what_changes": "the dopant", "here": "Al"}], "method": {"slab": "The slab has 5 atomic layers, and was built at the bulk's r²SCAN+rVV10 lattice constants. Its lowest layer is held, as is the underside's ending of H. The top's reconstruction and cover were chosen, and weren't tested against others. For this record DFT relaxed all but the 24 held atoms of the slab's 73 (AlGa₃₀Sb₃₀H₁₂), in a periodic cell of 12.95 by 12.21 Å at 90° (1.58 nm²) that is 25 Å high.", "dft": "Plane-wave PAW DFT in our DFT code, with a cutoff of 510 eV (around which the plane waves fade out), a 2×2 mesh of k-points shifted from Γ by 0.5 and 0.5 of a step, Gaussian smearing of 0.02 eV and a dipole correction. Structures were converged on r²SCAN+rVV10's own forces, to 0.03 eV/Å unless a doubt says otherwise, by our optimiser, in which a learned potential only chooses the next point. Each energy is then a single point with a search for lower electronic states, magnetic ones included. The values in HSE06-D3(BJ), rev-vdW-DF2 and RPBE are such single points on r²SCAN+rVV10's structures, and not those methods' own minima or saddles. RPBE has no dispersion term, so can put a state that dispersion binds, as it does a large adsorbed molecule, far too high. The values on a finer k-mesh are single points on the same structures.", "search": "Where a state's sites or forms were searched, that was done with the potential PET-MAD (PET-MAD-S 1.6, learned from r²SCAN without spin), with D3(BJ) added. DFT relaxed the lowest few, and its lowest is given, passing over any that were seen to have split or swapped atoms. A lower form may exist."}, "known_errors": ["This sort of energy hasn't been checked against measurements.", "On our structures, mostly of non-metals, VASP's single points repeated 133 of r²SCAN+rVV10's barriers to 0.008 eV on average (1% of their mean size), and 159 reaction energies to 0.012 eV (1%). A finer k-mesh moved such values by under 0.01 eV on average (under 1%), and by 0.17 eV at most.", "Energies are electronic ones, extrapolated to no smearing, with no zero-point, thermal or entropy terms and no spin–orbit coupling. They hold for this slab and coverage, and the slab's size wasn't varied for this case."], "values": [{"quantity": "incorporation energy", "definition": "The change in energy as an adatom of Al and one Ga atom of the top layer swap roles, which is negative where that is favoured. Each adatom is in the lowest place that was found near the site, other than those in which it enters the lattice, which can be lower. No path between the two was calculated.", "eV": {"r²SCAN+rVV10": -0.36, "HSE06-D3(BJ)": -0.39, "rev-vdW-DF2": -0.38, "RPBE": -0.42, "r²SCAN+rVV10 on a finer k-mesh": -0.32}, "agreement": "The slab's 3 methods with dispersion agree on the sign, and span 0.03 eV, or 8% of r²SCAN+rVV10's value. RPBE, without dispersion, has the same sign as r²SCAN+rVV10."}], "states": {"about": "All of these are r²SCAN+rVV10's, unless a key names another method. An atom's number is its place in the cell, and a bonded neighbour is any atom within about 1.3 times the sum of the covalent radii, which at a saddle can be a mere contact. Atoms' moments are Hirshfeld's. A slab's gap and edges are those of the whole thin slab at its k-points, surface states and underside included, so they aren't the material's own. Those points omit Γ, so they can overstate even the slab's gap, and serve only to compare states. The dipole is the whole cell's, and is positive where its positive end is on top.", "each": [{"state": "Al as an adatom", "formula": "AlGa₃₀Sb₃₀H₁₂", "forms_relaxed_by_dft": 4, "bonded_neighbours_Å": {"Al73": "Ga8 2.52, Sb11 2.92, Sb10 2.92, Sb20 3.04", "Ga8": "Al73 2.52, Sb4 2.67, Sb5 2.67, Sb20 2.74"}, "bader_charges_e": {"Al73": 0.86, "Ga8": -0.08}, "moments_muB": {"cell": 1.0, "Al73": 0.16}, "gap_eV": {"r²SCAN+rVV10": 0.37, "HSE06-D3(BJ)": 0.48}, "band_edges_from_the_vacuum_eV": {"r²SCAN+rVV10": {"highest_filled": -4.25, "lowest_empty": -3.87}, "HSE06-D3(BJ)": {"highest_filled": -4.23, "lowest_empty": -3.75}}, "dipole_e_Å": 0.12, "positions_Å": "Sb4 2.18 4.33 16.34; Sb5 6.45 4.33 16.34; Ga8 4.32 5.90 16.04; Sb10 2.23 10.32 16.21; Sb11 6.40 10.32 16.21; Sb20 4.32 7.46 13.79; Al73 4.32 8.34 16.70"}, {"state": "Al in the top layer, and the Ga atom that it displaced as an adatom nearby", "formula": "AlGa₃₀Sb₃₀H₁₂", "forms_relaxed_by_dft": 7, "bonded_neighbours_Å": {"Ga73": "Ga7 2.77, Sb10 3.17, Sb4 3.21", "Al8": "Sb20 2.67, Sb5 2.67, Sb4 2.67"}, "bader_charges_e": {"Ga73": 0.15, "Al8": 1.48}, "moments_muB": {"cell": 1.0, "Ga73": 0.25, "Ga7": 0.18, "Al8": 0.18}, "gap_eV": {"r²SCAN+rVV10": 0.66, "HSE06-D3(BJ)": 0.86}, "band_edges_from_the_vacuum_eV": {"r²SCAN+rVV10": {"highest_filled": -4.8, "lowest_empty": -4.15}, "HSE06-D3(BJ)": {"highest_filled": -4.84, "lowest_empty": -3.98}}, "dipole_e_Å": 0.09, "positions_Å": "Sb4 2.15 4.12 16.23; Sb5 6.46 4.32 16.35; Ga7 0.07 5.71 15.76; Al8 4.25 5.71 15.77; Sb10 2.15 10.40 16.20; Sb20 4.30 7.54 13.84; Ga73 2.12 7.28 16.77"}]}, "run_times": ["relaxations with the learned potential PET-MAD and D3(BJ), 2 runs (73 atoms): 44 to 61 s each on 8 vCPUs (AMD EPYC, Intel Xeon).", "r²SCAN+rVV10 relaxation in our DFT code, with the learned potential PET-MAD choosing the steps, 11 runs (73 atoms): 318 to 1,043 s each on 16 vCPUs (AMD EPYC, Intel Xeon).", "r²SCAN+rVV10 single point in our DFT code, with a search for lower electronic states, 11 runs (73 atoms): 168 to 329 s each on 16 vCPUs (AMD EPYC, Intel Xeon).", "rev-vdW-DF2 single point in our DFT code, with a search for lower electronic states, 2 runs (73 atoms): 239 to 329 s each on 16 vCPUs (AMD EPYC, Intel Xeon).", "RPBE single point in our DFT code, with a search for lower electronic states, 2 runs (73 atoms): 370 to 470 s each on 16 vCPUs (Intel Xeon).", "HSE06-D3(BJ) single point in our DFT code, with a search for lower electronic states (73 atoms): 26 s on one H100.", "r²SCAN+rVV10 single point in our DFT code, with a search for lower electronic states, 2 runs (73 atoms): 680 to 1,393 s each on 60 vCPUs (Intel Xeon).", "HSE06-D3(BJ) single point in our DFT code, with a search for lower electronic states (73 atoms): 699 s on 32 vCPUs (AMD EPYC)."]}